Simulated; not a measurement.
{"reaction": "Mo(N(CH3)2)4 + OH → Mo(CH3NCH2)(N(CH3)2)3 + H2O", "what": "Abstraction in the gas: OH takes H from C.", "about": "One reaction of two uncharged molecules in the gas. The first is a precursor for atomic layer or chemical vapour deposition, a fragment of one or the product of its earlier exchanges, and the other a co-reactant, etchant, by-product or radical that it may meet. Such reactions run where doses overlap, and are only analogues of those on a surface. The reaction was listed by rule, so the same pair may react faster in another way, and its molecules may never have been made. Each is taken as a monomer, though some, such as BH3 and many of Al's, dimerise. Formulas show which atoms are joined, and no multiple bonds.", "method": {"program": "PySCF 2.15.1, in Gaussian basis sets with density fitting. Elements beyond Kr have scalar-relativistic core potentials, and lighter ones no relativity.", "search": "The learned potential OrbMol-v2 searched each molecule's shapes, conformers and spins. It sought the path from random guesses with the bonds half made, and by drawing the free molecules together, and followed each saddle down on both sides. Isomers of one complex are taken to interconvert freely.", "structures": "The lowest few forms of each molecule and the lowest path's saddles were relaxed in ωB97X-D3(BJ), in def2-TZVP with def2-SVP on C and H. So were that path's intermediates, and the reactants' complex and the deepest one where the potential binds them by over 34 kJ/mol, in one whole spin. That functional also gave the harmonic vibrations (by finite differences), the dipoles, the Mayer bond orders and the Hirshfeld charges, whose free atoms are spherical, spin-restricted Hartree–Fock ones.", "energies": "Single points on those structures in def2-TZVPD, with no counterpoise correction. ωB97M-V is the main method, and each molecule has the spin that is lowest in it. Open shells are unrestricted, and so is a singlet saddle, pair's complex or molecule with a partly filled d shell, where ωB97X-D3(BJ) finds that lower. Those states were tested for stability only in that functional, from which the others start. The d⁰ molecules of Cr, Ru and Os were tested too, unless a doubt says otherwise, but are taken as open shells only where all four functionals prefer that by 8 kJ/mol or more, since exact exchange favours it. Other singlet molecules are restricted and untested. r²SCAN has no exact exchange, and usually puts barriers too low. Spin–orbit coupling is left out, but for the levels of free O, OH and halogen atoms, which are from separate first-order PBE0 runs in our DFT code.", "thermal_terms": "Ideal gases at 1 bar, of rigid rotors with unscaled harmonic vibrations, each in one conformer. The entropy of modes under about 100 cm⁻¹ is damped by Grimme's formula. All the methods share these terms.", "rates": "Transition-state theory from the free reactants over each saddle, with Eckart's tunnelling. That is in series with their meeting, as hard spheres 5 Å across, and with the products' parting, by detailed balance with such a meeting (or for a single product, with its falling apart at kT/h). They're forward rates, in the limit of high pressure, with any complex in a steady state. An error of 10 kJ/mol changes one eightfold at 300 °C. The shared entropies' error can be tenfold too, and isn't in the spread."}, "known_errors": ["Against measurements on small molecules, ωB97M-V missed three of our five marks. Its reaction enthalpies are off by 7 kJ/mol on average (8%) in 27 cases with no transition metal, which passed, and by 20 (24%) in 14 with one, which missed. Its 16 rates of abstraction are off threefold on average, which passed. Its 12 other rates are off twentyfold, and their changes between like cases by 106%, which missed. The worst are its only two of transition metals: Ti(NMe2)4 with NH3 is ten million times too slow, for no known reason, and Fe(CO)4 with H2, which changes spin, 20,000 times too fast. Its 20 activation energies are off by 7 kJ/mol (42%), which missed. In that order CCSD(T), which lacks that Ti case, is off by 6%, 16%, elevenfold, eightfold and 21%. Four more cases have no calculated rate. Nearly all the rates are of silanes and germanes, and none is of Mo, W, Ru, Rh or Ir, nor of an exchange between centres, a silylation, an addition to an oxo or a transfer of O.", "In 47 random cases with a rate, most of them small, a separate search from other random starts gave one over ten times higher in 1 (2%), by 300,000 times, and over ten times lower in 2.", "DFT refines only the potential's lowest saddle for a stage, unless that fails. "], "molecules": {"Mo(N(CH3)2)4": {"spin": "singlet", "reacting_bonds": ["C–H 1.10 Å, order 0.95"], "charges_e": ["Mo +0.64", "C -0.08"], "dipole_D": 0.0, "symmetry_number": 4}, "OH": {"spin": "doublet", "dipole_D": 1.75, "symmetry_number": 1}, "Mo(CH3NCH2)(N(CH3)2)3": {"spin": "doublet", "charges_e": ["Mo +0.73"], "dipole_D": 1.3, "symmetry_number": 1}, "H2O": {"spin": "singlet", "reacting_bonds": ["O–H 0.96 Å, order 1.00"], "dipole_D": 2.05, "symmetry_number": 2}}, "reaction_enthalpy_at_298_K_kJ_mol": {"ωB97M-V": -189.3, "PW6B95-D3(BJ)": -198.8, "PBE0-D3(BJ)": -196.8, "r²SCAN-D4": -211.0, "range": "21.7 kJ/mol, 11% of their mean size", "signs": "agree"}, "of_which_zero_point_kJ_mol": 4.5, "reaction_entropy_at_298_K_J_mol_K": 13.0, "ωB97M-V_reaction_free_energy_at_1_bar_kJ_mol": {"100 °C": -194.5, "200 °C": -196.4, "300 °C": -198.3, "400 °C": -200.3}, "paths": [{"whole_spin": "doublet", "tries": 224, "path": "The lowest found. A lower one may exist.", "stages": [{"saddle_between": "the reactants' complex and the products' complex, by descents on the potential, whose saddle is like this one", "imaginary_mode_cm-1": "966i", "enthalpy_over_the_free_reactants_at_298_K_kJ_mol": {"ωB97M-V": -136.6, "PW6B95-D3(BJ)": -156.0, "PBE0-D3(BJ)": -158.1, "r²SCAN-D4": -194.6, "range": "58.0 kJ/mol, 36% of their mean size", "signs": "agree"}, "of_which_zero_point_kJ_mol": 4.2, "entropy_at_298_K_J_mol_K": -155.3, "parting": ["C–H 1.56 Å, order 0.43"], "forming": ["O–H 1.11 Å, order 0.61"], "other_bonds_between_the_two": ["Mo–O 2.25 Å, order 0.52"], "charge_on_the_first_reactants_atoms_e": 0.11, "spin_on_them": 1.01, "structure_Å": "Mo 0.00 0.00 0.00; C 0.35 -1.51 -2.45; H 1.31 -1.59 -1.92; H 0.55 -1.24 -3.50; H -0.15 -2.50 -2.42; N -0.49 -0.49 -1.82; C -1.80 -0.41 -2.30; H -2.18 0.62 -2.38; H -2.02 -1.03 -3.18; H -2.29 -0.82 -0.88; C 2.15 1.35 -1.60; H 3.14 1.06 -2.01; H 2.18 2.44 -1.42; H 1.39 1.17 -2.37; N 1.84 0.61 -0.39; C 2.89 0.75 0.59; H 2.61 0.25 1.53; H 3.09 1.82 0.82; H 3.84 0.32 0.24; C 1.71 -2.22 1.12; H 1.44 -3.27 0.88; H 2.35 -1.84 0.32; H 2.30 -2.25 2.06; N 0.51 -1.41 1.27; C -0.37 -1.95 2.29; H 0.19 -2.08 3.24; H -1.21 -1.27 2.48; H -0.78 -2.93 2.00; C -0.04 2.43 1.66; H -0.57 2.47 2.63; H 0.11 3.48 1.31; H 0.95 2.00 1.84; N -0.77 1.65 0.68; C -2.11 2.15 0.47; H -2.75 2.04 1.37; H -2.59 1.65 -0.38; H -2.08 3.23 0.23; O -2.07 -0.86 0.21; H -2.75 -0.32 0.64"}], "lowest_complexes_found": [{"what": "the reactants' complex", "enthalpy_over_the_free_reactants_at_298_K_kJ_mol": {"ωB97M-V": -273.9, "PW6B95-D3(BJ)": -283.0, "PBE0-D3(BJ)": -277.1, "r²SCAN-D4": -311.6, "range": "37.7 kJ/mol, 13% of their mean size", "signs": "agree"}, "entropy_at_298_K_J_mol_K": -144.8, "parting": ["C–H 1.10 Å, order 0.94"], "forming": ["O–H 2.23 Å, order 0.00"], "other_bonds_between_the_two": ["Mo–O 2.00 Å, order 1.02"], "charge_on_the_first_reactants_atoms_e": 0.27, "spin_on_them": 0.93}]}], "rates": {"°C": [100, 200, 300, 400], "log10_rate_constant_cm3_per_molecule_and_s": {"ωB97M-V": [-9.3, -9.2, -9.2, -9.1], "PW6B95-D3(BJ)": [-9.3, -9.2, -9.2, -9.1], "PBE0-D3(BJ)": [-9.3, -9.2, -9.2, -9.1], "r²SCAN-D4": [-9.3, -9.2, -9.2, -9.1], "range": [0.0, 0.0, 0.0, 0.0]}, "ωB97M-V_log10_chance_per_collision": [0.0, 0.0, 0.0, 0.0], "ωB97M-V_limited_at_300_°C_by": "the reactants' meeting, so this is only a ceiling, and the need to line up can make the real rate far lower", "ωB97M-V_tunnelling_factor_at_the_highest_saddle": [1.0, 1.0, 1.0, 1.0]}, "doubts": ["Some of these results are doubtful; see the notes after them."], "notes_on_the_results": {"doubts": ["The doublet saddle mixes spins (⟨S²⟩ is 1.00 in ωB97M-V, for 0.75), so one determinant describes it poorly, and nothing was projected out.", "On the potential the doublet saddle's descent towards the products stops in a strained form, about 24 kJ/mol over them. The way between the two wasn't sought, so the barrier may be higher.", "Its highest saddle lies below the free reactants in electronic energy, where transition-state theory overstates the rate. No barrier was sought on the way into the complex before it."]}, "run_times": ["search over shapes, conformers and spins, with the learned potential OrbMol-v2, 2 runs (36 to 37 atoms): 236 to 280 s each on 16 vCPUs (AMD EPYC).", "ωB97X-D3(BJ) relaxations and vibrations, and single points in four functionals, in PySCF, 2 runs (36 to 37 atoms): 9,004 to 10,906 s each on 16 vCPUs (AMD EPYC).", "search over shapes, conformers and spins, with the learned potential OrbMol-v2, 2 runs (2 to 3 atoms): 9 to 13 s each on 4 vCPUs (Intel Xeon).", "ωB97X-D3(BJ) relaxations and vibrations, and single points in four functionals, in PySCF, 2 runs (2 to 3 atoms): 7 to 18 s each on 4 vCPUs (AMD EPYC).", "search for a reaction's path, with the learned potential OrbMol-v2, 2 runs (39 atoms): 3,134 to 3,233 s each on 16 vCPUs (AMD EPYC).", "ωB97X-D3(BJ) saddle search and vibrations, and single points in four functionals, in PySCF (39 atoms): 11,857 s on 32 vCPUs (AMD EPYC).", "ωB97X-D3(BJ) relaxation of a complex, its vibrations, and single points in four functionals, in PySCF (39 atoms): 6,592 s on 32 vCPUs (AMD EPYC)."]}